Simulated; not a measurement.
{"material": "F-43m AlSb(110) on Fd-3m La₂Zr₂O₇(110)", "family": "junctions of semiconductors and insulators", "design": {"substrate": "La2Zr2O7", "film": "AlSb", "fit": 1}, "method": "One abrupt interface between two stoichiometric slabs in vacuum, at 0 K, with the film strained to the substrate. Indices are on the axes of each space group's standard setting. Each crystal was relaxed beforehand in r²SCAN+rVV10 in VASP. The learned potential PET-MAD ranked its faces and endings, and with D3 chose the arrangement, and but for magnetic metals and some other magnets set the film's thinning and inner displacements and each slab's far face, which DFT holds as they are. r²SCAN+rVV10 in our DFT code (PAW, 480 eV, dipole correction) relaxed up to 6 Å on each side of the interface, and the same atoms of each slab alone, for up to three pairs of endings. The values are those of the pair with the highest work of separation less the cost of its two cuts, which is the potential's less what the bare slabs gain in DFT. Band edges are those of the unstrained bulk crystals in HSE06, plus any spin–orbit shift from r²SCAN in VASP, lined up by the atoms' potentials in each slab's middle, and followed to the interface along any field there.", "check_against_measurements": {"summary": "The valence offsets were compared with published measurements on 103 pairs, whatever face was measured, and the conduction offsets on 40, many of them derived from measured gaps. They were 0.91 and 0.93 eV off (root mean square). Half of the valence offsets were within 0.38 eV, but 19 missed by over 1 eV, and the worst by 3.9 eV. Sorted afterwards, those with a face that is said to be made neutral by a partly filled plane, or with a warning of a field, did no better than predicting no change, and those with a gap of over 6 eV were about 1.2 eV off. The work and the dipole are unchecked. About a fifth of the library was added after this comparison: most of its magnets, ordered alloys and semimetals, every crystal of over 24 atoms, and those with Pr, Nd or a noble gas.", "properties": {"valence offset": {"bar": "missed, with a mean error in a change of 0.92 eV, against a bar of 0.35 and 1.76 for predicting no change", "least_change_taken_as_resolved": "0.95 eV"}, "conduction offset": {"bar": "missed, with a mean error in a change of 0.70 eV, against a bar of 0.35 and 1.42 for predicting no change", "least_change_taken_as_resolved": "0.95 eV"}}}, "known_limit": "Our DFT code often warns that a k-mesh, which is shifted off Γ, lacks the crystal's symmetry. For 107 bulk crystals with that warning, the HSE06 gaps were within 0.1 eV of VASP's. Its effect on the slabs is untested.", "warnings": ["Nothing tests how far the two crystals would react in time, or whether this interface could be grown. Other faces, endings or oxygen contents can give very different values."], "caution": "Some of these results are doubtful; see the notes after them.", "substrate": {"formula": "La2Zr2O7", "space_group": "Fd-3m", "lattice_lengths_A": [10.784, 10.784, 10.784], "face": "(110)", "cells_in_the_ending": 1, "outer_planes_before_relaxing": "O₂, LaZr at 0.3 Å, O₂ at 0.7 Å, La₂Zr₂O₆ at 2.2 Å (the cut goes through a plane of O₄, and leaves it partly filled, with O₂)", "on_the_relaxed_bare_face": "each element's outermost atom lies at a depth of 0.0 Å for O, 0.2 Å for La and 0.3 Å for Zr", "hse06_gap_eV": 5.55, "r2scan_rvv10_gap_without_spin_orbit_coupling_eV": 4.49, "spin_orbit_coupling_included": true, "bare_ionisation_energy_eV": 6.64, "bare_electron_affinity_eV": 1.1}, "film": {"formula": "AlSb", "space_group": "F-43m", "lattice_lengths_A": [6.165, 6.165, 6.165], "face": "(110)", "cells_in_the_ending": 1, "outer_planes_before_relaxing": "AlSb, AlSb at 2.2 Å", "on_the_relaxed_bare_face": "each element's outermost atom lies at a depth of 0.0 Å for Sb and 0.8 Å for Al", "note": "The lattice lengths are the unstrained crystal's, and the bare levels the strained film's.", "hse06_gap_eV": 1.55, "r2scan_rvv10_gap_without_spin_orbit_coupling_eV": 1.45, "spin_orbit_coupling_included": true, "bare_ionisation_energy_eV": 5.1, "bare_electron_affinity_eV": 3.55}, "fit": "3 cells of AlSb(110) on 1 of La₂Zr₂O₇(110), with [1-1-2] along [1-10], in 82.2 Å² and 176 atoms; the film is strained by +1.0% and +1.0% in the plane and −0.5% along its normal", "values": {"valence_offset_eV": 3.15, "conduction_offset_eV": -0.85, "work_of_separation_J_per_m2": 0.82, "shortest_distance_across_A": 1.76, "interface_dipole_eV": 1.6, "alignment": "straddling (type I), with the lower conduction edge in AlSb and the higher valence edge in AlSb"}, "standard_errors": {}, "definitions": {"valence_offset_eV": "The film's valence edge less the substrate's.", "conduction_offset_eV": "The film's conduction edge less the substrate's.", "work_of_separation_J_per_m2": "The energy to part the interface into two relaxed slabs, with the film still strained.", "shortest_distance_across_A": "The shortest distance between an atom of the substrate and one of the film.", "interface_dipole_eV": "How far joining raises the film's levels against the substrate's, from where a common vacuum level puts them."}, "search": ["the learned potential PET-MAD, with D3's dispersion, relaxed 32 placings, and has a work of separation of 0.82 J/m² for this one", "La₂Zr₂O₇ ends, before relaxing and in one cell of its face, in O₂, LaZr at 0.3 Å, O₂ at 0.7 Å, La₂Zr₂O₆ at 2.2 Å (the cut goes through a plane of O₄, and leaves it partly filled, with O₂)", "AlSb ends, before relaxing and in one cell of its face, in AlSb, AlSb at 2.2 Å"], "other_endings": [], "bonding": "shortest distance across 1.76 Å (Al–O, the film's atom first); contacts within 1.17 times their covalent radii and 0.7 Å of both atoms' shortest: Al–O 2.4 per nm² at 1.76–1.81 Å, Sb–Zr 1.2 per nm² at 3.06 Å, Sb–La 3.6 per nm² at 3.43–3.82 Å", "structure": {"cell_A": [[7.625, 0.0, 0.0], [0.0, 10.784, 0.0], [0.0, 0.0, 56.0]], "symbols": "O O La Zr O O La La Zr Zr O O O O O O O O O O La La Zr Zr O O O O La La Zr Zr O O O O O O O O O O La La Zr Zr O O O O La La Zr Zr O O O O O O O O O O La La Zr Zr O O O O La La Zr Zr O O O O O O O O O O La La Zr Zr O O O O La La Zr Zr O O O O O O O O La Zr O O Al Sb Al Sb Al Sb Al Sb Al Sb Al Sb Al Sb Al Sb Al Sb Al Sb Al Sb Al Sb Al Sb Al Sb Al Sb Al Sb Al Sb Al Sb Al Sb Al Sb Al Sb Al Sb Al Sb Al Sb Al Sb Al Sb Al Sb Al Sb Al Sb Al Sb Al Sb Al Sb Al Sb", "substrate_atoms": 110, "positions_from_the_learned_potential_A": [[5.93, 8.13, 6.54], [1.7, 8.14, 6.54], [3.81, 9.62, 6.77], [7.62, 9.26, 6.86], [1.49, 0.01, 7.09], [6.13, 0.01, 7.09], [1.93, 6.74, 8.54], [5.7, 6.74, 8.54], [1.81, 1.2, 8.71], [5.82, 1.2, 8.71], [3.81, 8.34, 8.58], [0.0, 5.55, 8.69], [0.0, 2.13, 8.63], [3.81, 0.68, 8.41], [0.0, 8.57, 8.7], [3.81, 5.23, 8.62], [1.6, 10.75, 10.23], [2.25, 2.71, 10.08], [5.37, 2.71, 10.08], [6.03, 10.75, 10.23], [7.62, 4.05, 10.38], [3.81, 9.31, 10.62], [7.62, 9.36, 10.61], [3.81, 4.12, 10.39], [6.03, 8.11, 10.87], [5.38, 5.39, 10.9], [2.24, 5.39, 10.89], [1.6, 8.11, 10.87], [5.72, 1.35, 12.43], [1.91, 1.35, 12.43], [5.72, 6.74, 12.43], [1.91, 6.74, 12.43], [0.0, 2.7, 12.43], [3.81, 0.0, 12.43], [3.81, 7.63, 12.43], [0.0, 5.85, 12.43], [3.81, 3.16, 12.43], [0.0, 10.32, 12.43], [5.39, 5.39, 14.01], [6.05, 8.09, 14.01], [1.58, 8.09, 14.01], [2.23, 5.39, 14.01], [3.81, 9.44, 14.33], [0.0, 4.04, 14.33], [3.81, 4.04, 14.33], [0.0, 9.44, 14.33], [2.23, 2.7, 14.66], [1.58, 0.0, 14.66], [6.05, 0.0, 14.66], [5.39, 2.7, 14.66], [1.91, 6.74, 16.24], [5.72, 6.74, 16.24], [1.91, 1.35, 16.24], [5.72, 1.35, 16.24], [3.81, 8.09, 16.24], [0.0, 5.39, 16.24], [0.0, 2.23, 16.24], [3.81, 0.46, 16.24], [0.0, 8.55, 16.24], [3.81, 4.93, 16.24], [1.58, 0.0, 17.82], [2.23, 2.7, 17.82], [5.39, 2.7, 17.82], [6.05, 0.0, 17.82], [0.0, 4.04, 18.15], [3.81, 9.44, 18.15], [0.0, 9.44, 18.15], [3.81, 4.04, 18.15], [6.05, 8.09, 18.47], [5.39, 5.39, 18.47], [2.23, 5.39, 18.47], [1.58, 8.09, 18.47], [5.72, 1.35, 20.05], [1.91, 1.35, 20.05], [5.72, 6.74, 20.05], [1.91, 6.74, 20.05], [0.0, 2.7, 20.05], [3.81, 0.0, 20.05], [3.81, 7.63, 20.05], [0.0, 5.85, 20.05], [3.81, 3.16, 20.05], [0.0, 10.32, 20.05], [5.34, 5.41, 21.59], [6.06, 8.25, 21.43], [1.6, 8.1, 21.63], [2.21, 5.41, 21.63], [3.84, 9.23, 21.88], [7.6, 4.12, 22.04], [3.79, 4.14, 22.07], [0.03, 9.38, 21.93], [2.24, 2.71, 22.3], [1.71, 0.01, 22.12], [6.08, 10.77, 22.52], [5.41, 2.75, 22.44], [1.85, 6.67, 23.92], [5.58, 6.58, 24.34], [1.88, 1.23, 23.69], [5.84, 1.4, 23.86], [3.7, 8.25, 23.95], [7.53, 5.48, 23.8], [0.09, 2.14, 23.94], [3.85, 0.99, 24.33], [7.52, 8.4, 23.75], [3.74, 5.12, 23.87], [1.53, 10.36, 24.8], [6.17, 0.31, 25.78], [3.83, 9.77, 25.77], [7.53, 9.28, 25.55], [5.73, 8.48, 25.77], [0.88, 7.57, 26.11], [6.67, 0.85, 48.68], [1.34, 10.55, 49.46], [2.45, 0.55, 47.16], [2.44, 3.24, 47.04], [6.3, 0.57, 44.89], [1.22, 10.46, 44.92], [2.48, 0.57, 42.74], [2.47, 3.25, 42.74], [6.29, 0.57, 40.57], [1.2, 10.44, 40.57], [2.48, 0.57, 38.4], [2.47, 3.25, 38.41], [6.29, 0.57, 36.24], [1.2, 10.44, 36.24], [2.48, 0.57, 34.07], [2.47, 3.25, 34.07], [6.28, 0.54, 31.84], [1.17, 10.39, 32.01], [2.59, 0.54, 29.99], [2.38, 3.19, 29.85], [6.55, 0.91, 27.45], [1.26, 10.43, 27.98], [1.59, 8.04, 48.68], [3.88, 6.96, 49.46], [4.99, 7.74, 47.16], [4.98, 10.43, 47.04], [1.22, 7.76, 44.89], [3.76, 6.86, 44.92], [5.02, 7.76, 42.74], [5.01, 10.44, 42.74], [1.21, 7.76, 40.57], [3.74, 6.85, 40.57], [5.02, 7.76, 38.4], [5.01, 10.44, 38.41], [1.21, 7.76, 36.24], [3.74, 6.85, 36.24], [5.02, 7.76, 34.07], [5.01, 10.44, 34.07], [1.22, 7.72, 31.91], [3.77, 6.89, 31.87], [5.03, 7.77, 29.66], [5.09, 10.49, 29.56], [1.34, 7.67, 27.82], [3.78, 6.73, 27.55], [4.13, 4.44, 48.68], [6.42, 3.37, 49.46], [7.54, 4.14, 47.16], [7.53, 6.84, 47.04], [3.76, 4.17, 44.89], [6.3, 3.27, 44.92], [7.56, 4.16, 42.74], [7.55, 6.85, 42.74], [3.75, 4.16, 40.57], [6.28, 3.25, 40.57], [7.56, 4.16, 38.4], [7.55, 6.85, 38.41], [3.75, 4.16, 36.24], [6.28, 3.25, 36.24], [7.56, 4.16, 34.07], [7.55, 6.85, 34.07], [3.76, 4.2, 31.93], [6.27, 3.23, 31.88], [7.47, 4.12, 29.64], [7.5, 6.78, 29.81], [4.12, 4.25, 28.22], [6.43, 3.55, 27.23]], "relaxed_positions_A": [[5.93, 8.13, 6.54], [1.7, 8.14, 6.54], [3.81, 9.62, 6.77], [7.62, 9.26, 6.86], [1.49, 0.01, 7.09], [6.13, 0.01, 7.09], [1.93, 6.74, 8.54], [5.7, 6.74, 8.54], [1.81, 1.2, 8.71], [5.82, 1.2, 8.71], [3.81, 8.34, 8.58], [0.0, 5.55, 8.69], [0.0, 2.13, 8.63], [3.81, 0.68, 8.41], [0.0, 8.57, 8.7], [3.81, 5.23, 8.62], [1.6, 10.75, 10.23], [2.25, 2.71, 10.08], [5.37, 2.71, 10.08], [6.03, 10.75, 10.23], [7.62, 4.05, 10.38], [3.81, 9.31, 10.62], [7.62, 9.36, 10.61], [3.81, 4.12, 10.39], [6.03, 8.11, 10.87], [5.38, 5.39, 10.9], [2.24, 5.39, 10.89], [1.6, 8.11, 10.87], [5.72, 1.35, 12.43], [1.91, 1.35, 12.43], [5.72, 6.74, 12.43], [1.91, 6.74, 12.43], [0.0, 2.7, 12.43], [3.81, 0.0, 12.43], [3.81, 7.63, 12.43], [0.0, 5.85, 12.43], [3.81, 3.16, 12.43], [0.0, 10.32, 12.43], [5.39, 5.39, 14.01], [6.05, 8.09, 14.01], [1.58, 8.09, 14.01], [2.23, 5.39, 14.01], [3.81, 9.44, 14.33], [0.0, 4.04, 14.33], [3.81, 4.04, 14.33], [0.0, 9.44, 14.33], [2.23, 2.7, 14.66], [1.58, 0.0, 14.66], [6.05, 0.0, 14.66], [5.39, 2.7, 14.66], [1.91, 6.74, 16.24], [5.72, 6.74, 16.24], [1.91, 1.35, 16.24], [5.72, 1.35, 16.24], [3.81, 8.09, 16.24], [0.0, 5.39, 16.24], [0.0, 2.23, 16.24], [3.81, 0.46, 16.24], [0.0, 8.55, 16.24], [3.81, 4.93, 16.24], [1.58, 0.0, 17.82], [2.23, 2.7, 17.82], [5.39, 2.7, 17.82], [6.05, 0.0, 17.82], [0.0, 4.04, 18.15], [3.81, 9.44, 18.15], [0.0, 9.44, 18.15], [3.81, 4.04, 18.15], [6.05, 8.09, 18.47], [5.39, 5.39, 18.47], [2.23, 5.39, 18.47], [1.58, 8.09, 18.47], [5.72, 1.35, 20.05], [1.91, 1.35, 20.05], [5.72, 6.74, 20.05], [1.91, 6.74, 20.05], [0.0, 2.7, 20.05], [3.81, 0.0, 20.05], [3.81, 7.63, 20.05], [0.0, 5.85, 20.05], [3.81, 3.16, 20.05], [0.0, 10.32, 20.05], [5.34, 5.41, 21.61], [6.05, 8.21, 21.49], [1.59, 8.1, 21.62], [2.21, 5.4, 21.63], [3.82, 9.25, 21.88], [7.61, 4.11, 22.04], [3.78, 4.13, 22.07], [0.03, 9.38, 21.92], [2.23, 2.71, 22.29], [1.7, 0.01, 22.14], [6.07, 10.77, 22.51], [5.42, 2.74, 22.43], [1.85, 6.66, 23.92], [5.58, 6.62, 24.2], [1.88, 1.23, 23.71], [5.84, 1.4, 23.86], [3.69, 8.26, 23.94], [7.53, 5.5, 23.79], [0.08, 2.14, 23.95], [3.85, 0.98, 24.34], [7.56, 8.42, 23.76], [3.74, 5.11, 23.87], [1.53, 10.37, 24.83], [6.19, 0.29, 25.81], [3.84, 9.75, 25.77], [7.54, 9.26, 25.56], [5.74, 8.44, 25.75], [0.95, 7.6, 26.14], [6.72, 0.82, 48.74], [1.39, 10.53, 49.53], [2.5, 0.53, 47.22], [2.5, 3.22, 47.11], [6.36, 0.55, 44.96], [1.27, 10.43, 44.99], [2.53, 0.54, 42.81], [2.52, 3.23, 42.81], [6.34, 0.54, 40.64], [1.25, 10.42, 40.64], [2.53, 0.54, 38.47], [2.52, 3.23, 38.47], [6.34, 0.54, 36.3], [1.25, 10.42, 36.3], [2.53, 0.54, 34.13], [2.52, 3.23, 34.14], [6.32, 0.52, 31.9], [1.22, 10.38, 32.07], [2.63, 0.52, 30.04], [2.44, 3.17, 29.89], [6.58, 0.86, 27.48], [1.33, 10.43, 28.0], [1.64, 8.01, 48.74], [3.93, 6.94, 49.53], [5.05, 7.72, 47.22], [5.04, 10.41, 47.11], [1.27, 7.74, 44.96], [3.81, 6.84, 44.99], [5.07, 7.73, 42.81], [5.06, 10.42, 42.81], [1.26, 7.73, 40.64], [3.79, 6.83, 40.64], [5.07, 7.73, 38.47], [5.06, 10.42, 38.47], [1.26, 7.73, 36.3], [3.79, 6.83, 36.3], [5.07, 7.73, 34.13], [5.06, 10.42, 34.14], [1.26, 7.7, 31.97], [3.81, 6.88, 31.94], [5.07, 7.75, 29.72], [5.14, 10.47, 29.6], [1.4, 7.68, 27.84], [3.84, 6.71, 27.59], [4.18, 4.42, 48.74], [6.47, 3.34, 49.53], [7.59, 4.12, 47.22], [7.58, 6.81, 47.11], [3.81, 4.15, 44.96], [6.35, 3.24, 44.99], [7.62, 4.14, 42.81], [7.6, 6.83, 42.81], [3.8, 4.14, 40.64], [6.33, 3.23, 40.64], [7.62, 4.14, 38.47], [7.6, 6.83, 38.47], [3.8, 4.14, 36.3], [6.33, 3.23, 36.3], [7.62, 4.14, 34.13], [7.6, 6.83, 34.14], [3.8, 4.18, 31.99], [6.32, 3.21, 31.95], [7.53, 4.12, 29.73], [7.56, 6.79, 29.84], [4.15, 4.22, 28.21], [6.51, 3.5, 27.31]], "largest_force_eV_per_A": 0.079}, "notes_on_the_results": {"warnings": ["La₂Zr₂O₇'s bare levels, and so the dipole, are those of its partly filled plane, and may be far from a real surface's. So may the line-up, where the crystals hardly bond."]}, "run_times": ["structure search with the learned potential PET-MAD and D3 (176 atoms): 376 s on 16 vCPUs (AMD EPYC).", "r²SCAN+rVV10 potentials and edges of a bulk crystal in our DFT code, 2 runs (2 to 22 atoms): 8 to 9 s each on 16 vCPUs (AMD EPYC).", "HSE06 band edges of a bulk crystal in our DFT code (22 atoms): 13 s on 60 vCPUs (AMD EPYC).", "HSE06 band edges of a bulk crystal in our DFT code (2 atoms): 15 s on 16 vCPUs (AMD EPYC).", "r²SCAN+rVV10 relaxation of a slab in our DFT code, 3 runs (66 to 176 atoms): 38 to 595 s each on 16 vCPUs (AMD EPYC, Intel Xeon).", "r²SCAN+rVV10 single point of a slab in our DFT code, 3 runs (66 to 176 atoms): 44 to 307 s each on 16 vCPUs (Intel Xeon)."]}